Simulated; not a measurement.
{"formula": "Mg3Ni2Si", "space_group": "Fd-3m", "property": "Bader charges", "method": {"name": "r²SCAN, with Bader's analysis of the density", "program": "our DFT code", "known_error": "In our tests on over 100 crystals, our DFT code's and VASP's mean charges of an element differed by 0.01 e in the median, and by about 0.3 e at most, in perchlorates, where our DFT code's match a calculation with all the electrons."}, "notes": ["A Bader charge is not an oxidation state: in a salt it's usually smaller, and in an alloy it also counts how the atoms share the space.", "Our own script averages the atoms' charges, and gives any maximum of the density on a bond between two like atoms of a non-metal or metalloid to those atoms.", "Electrons between the atoms, as in an electride, count as an atom's unless the density has a maximum there."], "values": {"mean_charges_e": {"Mg": 1.47, "Ni": -1.91, "Si": -0.58}, "mean_basin_volumes_Å3": {"Mg": 6.8, "Ni": 25.2, "Si": 17.7}}, "structure": {"origin_choice": 2, "cell": {"a": 11.233}, "sites": [["Mg", "48f", 0.4281, 0.125, 0.125], ["Ni", "32e", 0.2054, 0.2054, 0.2054], ["Si", "16c", 0, 0, 0]], "relaxed_in": "r²SCAN", "starting_structure": "a guess, made by putting other elements into another crystal's structure, and relaxing or resizing it with learned potentials"}, "ground_state": {"method": "r²SCAN", "program": "our DFT code", "energy_above_hull_meV_per_atom": 0, "magnetic_order": "none"}, "run_times": {"this_property": ["Our DFT code, r²SCAN single point with Bader charges (24 atoms, 7×7×7 k-mesh): 28 s on 16 vCPUs (Intel Xeon)."]}}